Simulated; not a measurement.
{"title": "Ordered monolayers of R–SH (R = octyl) on bare tetragonal SrTiO₃(001), TiO₂-ended", "method": "Plane-wave PAW DFT in VASP 6.6.1, at 0 K with no vibrations. rev-vdW-DF2 relaxed the structures, and r²SCAN+rVV10, optB88-vdW and BEEF-vdW are single points on those. The three vdW-DFs use VASP's recommended PAW datasets at 500 eV, and r²SCAN+rVV10 harder ones at 600 eV. The single points have real-space projectors, a dipole correction and on a metal a finer mesh of k-points than the relaxations. Smearing is Gaussian, of 0.15 eV on a metal and otherwise 0.03, and energies are extrapolated to none. At each density, rigid molecules with extended chains were packed from random starts, the learned potential PET-MAD-S with D3 relaxed and varied the best of those, and DFT relaxed the lowest few. The free molecule is the lowest of up to four conformers, with its chain extended. A second search on the potential began from the lowest arrangements of the heads and their protons that it had found with ethyl tails.", "known_errors": "This kind of calculation missed our marks against measured monolayers, each of which was compared at its measured density, or else at the one with the lowest energy per molecule. For 33 layers the change of work function was off by 0.5 to 0.6 eV (69 to 87%, by the functional), mostly too negative, which is about as poor as guessing one value. Only 8 of those were measured from a clean face, and there rev-vdW-DF2 was off by 0.4 eV (56%). The tilts of 22 were off by 23° (109%), mostly too large. The thicknesses of 13 were off by 18%, and the densities of 18 by 19%, both mostly too small. The energies are unchecked. A second, harder search of 55 random layers found a packing over 0.1 eV lower for 3 of them, by up to 0.3 eV (16%). It moved their changes of work function, which depend strongly on the packing, by about 0.14 eV (12%) on average, and by up to 1.6 eV. Finer k-points moved 16 layers' energies by at most 0.02 eV (0.3% on average). The layer is a perfect crystal with at most three molecules in its cell, on a flat face. So small a cell can space the heads unevenly, which overstates a layer's crowding. A real layer has disordered chains, domains and pinholes, and may rebuild the face, as thiolates do on Cu, Ag and Au by binding adatoms. The search started from the stated form of the head, with acidic protons free to move, so another form may be lower. No barrier to forming the layer, or to its falling apart, was calculated. The energies leave out the entropy that a gas loses on binding, and any solvent, so they don't by themselves say which density forms. ", "face": {"name": "bare tetragonal SrTiO₃(001), TiO₂-ended", "made": "The slab was cut from the bulk crystal, with 5 planes, of which the lowest 2 are held. Its back is bare and relaxed. It keeps the lattice constants of r²SCAN+rVV10, and was relaxed again in each layer's own cell.", "caveat": "This slab is the plain cut of the crystal's low-temperature form, and leaves out any reconstruction of the real face."}, "molecule": {"formula": "C₈H₁₈S", "smiles": "SCCCCCCCC", "R": "octyl"}, "equation": "R–SH → RS* + H*", "notation": "* marks what is on the face, and a negative energy is downhill from the clean face and the gas. The H* is on one of the face's anions. A tilt is from the face's normal, and the thickness runs from the clean face's highest atom to each molecule's highest, both other than H, and is averaged over the cell's molecules. The change of work function is that of the vacuum level over the face, against that under the slab. It leaves out band bending.", "layers": [{"molecules_per_nm²": 4.95, "area_per_molecule_Å²": 20.2, "molecules_in_the_cell": 3, "k_points": "3×2", "energy_of_the_equation_per_molecule_eV": {"rev-vdW-DF2": -1.63, "r²SCAN+rVV10": -1.78, "optB88-vdW": -1.97, "BEEF-vdW": -1.22}, "energy_per_area_in_rev-vdW-DF2_eV_per_nm²": -8.1, "change_of_work_function_eV": {"rev-vdW-DF2": -0.28, "r²SCAN+rVV10": -0.15, "optB88-vdW": -0.27, "BEEF-vdW": -0.21}, "tilt_of_each_tail_degrees": [29, 28, 29], "thickness_Å": 11.3, "gauche_bonds_within_the_cell's_tails": 0, "each_molecule's_bonds_to_the_face_Å": ["S–Ti 2.67", "S–Ti 2.39", "S–Ti 2.35"], "packings_relaxed_with_the_potential": 476, "DFT's_other_packings_above_it_eV_per_molecule": [0.01, 0.05], "notes_on_the_results": {"doubts": ["Protons moved as it relaxed. In each cell the molecules have given 2 to the face, where by the equation they give 3. The values are of the relaxed structure."]}}, {"molecules_per_nm²": 3.3, "area_per_molecule_Å²": 30.3, "molecules_in_the_cell": 1, "k_points": "3×3", "energy_of_the_equation_per_molecule_eV": {"rev-vdW-DF2": -1.6, "r²SCAN+rVV10": -1.74, "optB88-vdW": -1.93, "BEEF-vdW": -1.37}, "energy_per_area_in_rev-vdW-DF2_eV_per_nm²": -5.3, "change_of_work_function_eV": {"rev-vdW-DF2": 0.29, "r²SCAN+rVV10": 0.45, "optB88-vdW": 0.3, "BEEF-vdW": 0.35}, "tilt_of_each_tail_degrees": [52], "thickness_Å": 8.6, "gauche_bonds_within_the_cell's_tails": 0, "each_molecule's_bonds_to_the_face_Å": ["S–Ti 2.33"], "packings_relaxed_with_the_potential": 183, "DFT's_other_packings_above_it_eV_per_molecule": [0.05, 0.06]}], "between_the_densities": {"molecules_per_nm²_with_the_lowest_energy_per_molecule": {"rev-vdW-DF2": 4.95, "r²SCAN+rVV10": 4.95, "optB88-vdW": 4.95, "BEEF-vdW": 3.3}, "one_density_is_within_0.05_eV_of_the_lowest_in_every_method": true, "energy_of_each_added_molecule_eV": {"from 3.30 to 4.95 per nm²": {"rev-vdW-DF2": -1.7, "r²SCAN+rVV10": -1.8, "optB88-vdW": -2.0, "BEEF-vdW": -0.9}}, "note": "An added molecule's energy is a small difference between two layers, which magnifies their errors several times."}, "structure_of_one_layer": {"molecules_per_nm²": 4.95, "cell_Å": [[5.502, 0.0, 0.0], [0.0, 11.005, 0.0], [0.0, 0.0, 36.0]], "atoms_Å": ["Ti 2.75 2.67 1.09 held", "Ti 5.50 10.92 1.09 held", "O 1.37 1.44 1.02 held", "O 4.13 4.18 1.00 held", "O 4.11 1.43 1.01 held", "O 1.38 4.19 1.01 held", "Sr 5.50 2.71 2.84 held", "Sr 2.74 10.96 2.84 held", "O 2.76 2.79 2.94 held", "O 5.49 0.02 2.94 held", "Ti 5.48 10.95 4.98", "Ti 2.73 2.70 4.86", "O 4.00 4.27 4.95", "O 1.50 1.27 4.89", "O 1.26 4.01 4.91", "O 4.25 1.52 4.91", "Sr 2.71 10.97 6.88", "Sr 5.46 2.74 6.84", "O 0.03 0.02 6.89", "O 2.73 2.74 6.87", "Ti 2.62 2.75 8.69", "Ti 5.36 11.14 8.98", "O 1.22 1.57 8.78", "O 4.21 3.98 8.77", "O 3.93 1.26 8.89", "O 1.52 4.30 8.81", "Ti 2.75 8.17 1.09 held", "Ti 5.50 5.42 1.09 held", "O 1.37 6.94 1.02 held", "O 4.13 9.68 1.00 held", "O 4.11 6.93 1.01 held", "O 1.38 9.69 1.01 held", "Sr 5.50 8.21 2.84 held", "Sr 2.74 5.46 2.84 held", "O 2.76 8.29 2.94 held", "O 5.49 5.52 2.94 held", "Ti 5.49 5.47 4.99", "Ti 2.74 8.21 4.91", "O 3.98 9.77 4.95", "O 1.51 6.77 4.88", "O 1.24 9.51 4.91", "O 4.25 7.04 4.95", "Sr 2.75 5.49 6.87", "Sr 5.54 8.21 6.88", "O 0.08 5.56 6.88", "O 2.65 8.26 6.94", "Ti 2.97 8.21 8.83", "Ti 5.42 5.30 9.00", "O 1.19 7.19 9.10", "O 4.34 9.49 8.78", "O 4.00 6.74 8.75", "O 1.65 9.90 9.03", "S 3.25 8.43 11.48", "C 1.66 8.18 12.33", "C 1.64 8.69 13.76", "C 0.40 8.15 14.48", "C 0.31 8.52 15.96", "C -0.81 7.78 16.67", "C -0.93 8.08 18.16", "C -2.05 7.28 18.84", "C -2.18 7.56 20.33", "H 1.51 7.09 12.29", "H 0.86 8.64 11.73", "H 1.63 9.80 13.76", "H 2.55 8.37 14.29", "H 0.40 7.04 14.39", "H -0.51 8.49 13.95", "H 0.17 9.62 16.06", "H 1.28 8.29 16.45", "H -1.78 8.01 16.18", "H -0.67 6.69 16.53", "H 0.03 7.86 18.66", "H -1.11 9.16 18.31", "H -1.86 6.20 18.68", "H -3.00 7.50 18.33", "H -2.40 8.63 20.52", "H -2.98 6.97 20.79", "H -1.24 7.33 20.87", "S 0.14 11.10 11.35", "C -0.48 12.73 11.91", "C -0.44 12.85 13.43", "C -1.44 11.95 14.15", "C -1.51 12.23 15.65", "C -2.58 11.41 16.38", "C -2.70 11.74 17.87", "C -3.78 10.93 18.58", "C -3.90 11.26 20.06", "H -1.53 12.83 11.55", "H 0.11 13.52 11.43", "H -0.65 13.91 13.69", "H 0.59 12.65 13.79", "H -1.17 10.89 13.98", "H -2.44 12.09 13.70", "H -1.72 13.31 15.81", "H -0.53 12.05 16.12", "H -3.56 11.58 15.89", "H -2.36 10.33 16.25", "H -1.72 11.56 18.36", "H -2.90 12.82 17.99", "H -3.58 9.85 18.45", "H -4.76 11.11 18.08", "H -4.15 12.32 20.22", "H -4.68 10.66 20.56", "H -2.95 11.07 20.59", "S 5.34 5.37 11.36", "C 3.64 4.98 11.91", "C 3.51 5.27 13.41", "C 2.32 4.57 14.08", "C 2.23 4.88 15.57", "C 1.11 4.12 16.28", "C 1.02 4.41 17.78", "C -0.09 3.64 18.49", "C -0.18 3.94 19.98", "H 3.44 3.91 11.70", "H 2.91 5.55 11.31", "H 3.45 6.36 13.57", "H 4.44 4.95 13.92", "H 2.41 3.48 13.94", "H 1.38 4.86 13.57", "H 2.08 5.97 15.72", "H 3.20 4.64 16.06", "H 0.14 4.36 15.81", "H 1.25 3.03 16.13", "H 1.99 4.18 18.26", "H 0.87 5.50 17.94", "H 0.06 2.55 18.33", "H -1.06 3.87 18.00", "H -0.38 5.00 20.16", "H -0.98 3.36 20.47", "H 0.77 3.69 20.49", "H 2.14 10.49 9.64", "H 3.36 -1.21 11.57", "H 0.61 7.72 9.68"]}, "run_times": ["rev-vdW-DF2 relaxation of a molecule in VASP, with the learned potential PET-MAD-S choosing the steps, 2 runs (27 atoms): 268 to 273 s each on 32 vCPUs (AMD EPYC).", "single points of a molecule in VASP, in rev-vdW-DF2, optB88-vdW, BEEF-vdW (27 atoms): 271 s on 32 vCPUs (AMD EPYC).", "single points of a molecule in VASP, in r²SCAN+rVV10 (27 atoms): 659 s on 32 vCPUs (AMD EPYC).", "search over packings with the learned potential PET-MAD-S and D3, 6 runs (79 to 133 atoms): 596 to 1,590 s each on 32 vCPUs (AMD EPYC, Intel Xeon).", "rev-vdW-DF2 relaxation in VASP, with the learned potential PET-MAD-S choosing the steps, 8 runs (52 to 133 atoms): 263 to 1,294 s each on 32 vCPUs (AMD EPYC, Intel Xeon).", "single points in VASP, in rev-vdW-DF2, optB88-vdW, BEEF-vdW, 3 runs (52 to 133 atoms): 241 to 2,656 s each on 32 vCPUs (AMD EPYC).", "single points in VASP, in r²SCAN+rVV10, 4 runs (26 to 133 atoms): 485 to 1,427 s each on 32 vCPUs (AMD EPYC).", "single points in VASP, in rev-vdW-DF2, with spin, 2 runs (53 to 133 atoms): 248 to 801 s each on 32 vCPUs (AMD EPYC, Intel Xeon).", "search over packings with the learned potential PET-MAD-S and D3, 6 runs (35 to 53 atoms): 119 to 455 s each on 16 vCPUs (AMD EPYC, Intel Xeon).", "rev-vdW-DF2 relaxation in VASP, with the learned potential PET-MAD-S choosing the steps, 2 runs (26 atoms): 251 to 562 s each on 16 vCPUs (AMD EPYC).", "single points in VASP, in rev-vdW-DF2, optB88-vdW, BEEF-vdW (26 atoms): 479 s on 16 vCPUs (AMD EPYC)."]}